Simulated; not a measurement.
{"formula": "HfV14W", "space_group": "Cmmm", "property": "Bader charges", "method": {"name": "r²SCAN, with Bader's analysis of the density", "program": "our DFT code", "known_error": "In our tests on over 100 crystals, our DFT code's and VASP's mean charges of an element differed by 0.01 e in the median, and by about 0.3 e at most, in perchlorates, where our DFT code's match a calculation with all the electrons."}, "notes": ["Sites are numbered by element in the order of the structure's list, and are given only where an element's atoms differ by 0.05 e or more.", "A Bader charge is not an oxidation state: in a salt it's usually smaller, and in an alloy it also counts how the atoms share the space.", "Our own script averages the atoms' charges, and gives any maximum of the density on a bond between two like atoms of a non-metal or metalloid to those atoms.", "Electrons between the atoms, as in an electride, count as an atom's unless the density has a maximum there.", "The values leave out spin–orbit coupling.", "The remaining notes are on the crystal's structure and ground state.", "r²SCAN can give a metal moments that are too large, or that the real one lacks, and can choose the wrong order."], "caution": "The crystal's structure or ground state is in some doubt; see the notes after the results.", "values": {"mean_charges_e": {"Hf": 0.58, "V": 0.07, "W": -1.56}, "charges_of_unlike_sites_e": {"V1": 0.01, "V2": 0.04, "V3": 0.15, "V4": 0.02, "V5": 0.07, "V6": 0.08}, "mean_basin_volumes_Å3": {"Hf": 15.6, "V": 13.5, "W": 22.6}}, "structure": {"cell": {"a": 6.118, "b": 8.648, "c": 8.59}, "sites": [["Hf", "2a", 0, 0, 0], ["V", "2c", 0.5, 0, 0.5], ["V", "2d", 0, 0, 0.5], ["V", "4e", 0.25, 0.25, 0], ["V", "4f", 0.25, 0.25, 0.5], ["V", "8n", 0, 0.2472, 0.26], ["V", "8o", 0.2595, 0, 0.2625], ["W", "2b", 0.5, 0, 0]], "relaxed_in": "r²SCAN", "starting_structure": "a guess, made by putting other elements into a known structure and scaling its cell"}, "ground_state": {"method": "r²SCAN", "program": "our DFT code", "energy_above_hull_meV_per_atom": 57, "magnetic_order": "antiferromagnetic"}, "notes_on_the_results": {"notes": ["The remaining notes are on the crystal's structure and ground state.", "In its magnetic order, a distortion shifts atoms by up to 0.03 Å, which is averaged out in the structure that is given."]}, "run_times": {"this_property": ["Our DFT code, r²SCAN single point with Bader charges (32 atoms, 480 k-points, spin-polarised): 27 min on 16 vCPUs (AMD EPYC)."]}}